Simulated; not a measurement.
{"formula": "SnSiF6", "space_group": "C2/c", "property": "infrared spectrum", "method": {"name": "r²SCAN, from the harmonic vibrations at Γ and the Born charges", "program": "dft", "known_error": "In our tests of r²SCAN on 200 measured infrared and Raman lines of 41 crystals, half of the frequencies were within 1.6% and nine in ten within 7%, soft ones worst, but no intensity was compared with a measurement."}, "notes": ["By symmetry, the optical modes are 10Ag + 11Bg, seen in Raman spectra alone; and 12Au + 12Bu, seen in infrared spectra alone.", "Only a few kinds of bond are examined in naming a mode's motion, so it may also stretch others.", "The lines are at their harmonic, transverse frequencies. Stability away from Γ wasn't calculated. Intensities are areas, averaged over directions and for a mole of the formula as it's written. A relative one has the largest as 100, and is null where symmetry forbids the line. Brackets give the direction of the field that is absorbed. Only the main shares of the kinetic energy are given.", "The values leave out spin–orbit coupling.", "The remaining notes are on the crystal's structure and ground state.", "The gap of a halide in r²SCAN is typically 25 to 35% too narrow, by our tests."], "caution": "Some of these results are doubtful; see the notes after them.", "values": {"infrared_active_lines": 24, "strongest_line_cm-1": 584, "its_intensity_km_per_mol": 726, "total_intensity_km_per_mol": 3508, "highest_polar_longitudinal_frequency_cm-1": 850, "lines": [{"frequency_cm-1": 47, "symmetry": "Bg", "relative_intensity": null, "raman_active": true, "kinetic_energy": "Sn 58%, F 42%"}, {"frequency_cm-1": 65, "symmetry": "Bu (⊥ b)", "relative_intensity": 21, "raman_active": false, "kinetic_energy": "F 53%, Sn 39%", "motion": "shifts SiF₆ groups"}, {"frequency_cm-1": 71, "symmetry": "Ag", "relative_intensity": null, "raman_active": true, "kinetic_energy": "Sn 68%, F 32%"}, {"frequency_cm-1": 77, "symmetry": "Bg", "relative_intensity": null, "raman_active": true, "kinetic_energy": "Sn 68%, F 32%"}, {"frequency_cm-1": 84, "symmetry": "Bu (⊥ b)", "relative_intensity": 31, "raman_active": false, "kinetic_energy": "Sn 49%, F 44%"}, {"frequency_cm-1": 88, "symmetry": "Bg", "relative_intensity": null, "raman_active": true, "kinetic_energy": "F 92%", "motion": "turns SiF₆ groups"}, {"frequency_cm-1": 98, "symmetry": "Au (∥ b)", "relative_intensity": 3, "raman_active": false, "kinetic_energy": "F 81%", "motion": "shifts SiF₆ groups"}, {"frequency_cm-1": 102, "symmetry": "Ag", "relative_intensity": null, "raman_active": true, "kinetic_energy": "F 97%", "motion": "turns SiF₆ groups"}, {"frequency_cm-1": 106, "symmetry": "Au (∥ b)", "relative_intensity": 13, "raman_active": false, "kinetic_energy": "F 56%, Sn 28%, Si 17%", "motion": "shifts SiF₆ groups"}, {"frequency_cm-1": 120, "symmetry": "Bu (⊥ b)", "relative_intensity": 20, "raman_active": false, "kinetic_energy": "F 69%, Sn 18%", "motion": "shifts SiF₆ groups"}, {"frequency_cm-1": 134, "symmetry": "Bg", "relative_intensity": null, "raman_active": true, "kinetic_energy": "F 90%", "motion": "turns SiF₆ groups"}, {"frequency_cm-1": 143, "symmetry": "Ag", "relative_intensity": null, "raman_active": true, "kinetic_energy": "F 98%", "motion": "turns SiF₆ groups"}, {"frequency_cm-1": 177, "symmetry": "Bg", "relative_intensity": null, "raman_active": true, "kinetic_energy": "Sn 55%, F 45%"}, {"frequency_cm-1": 181, "symmetry": "Au (∥ b)", "relative_intensity": 8, "raman_active": false, "kinetic_energy": "F 66%, Sn 18%, Si 16%", "motion": "shifts SiF₆ groups"}, {"frequency_cm-1": 182, "symmetry": "Ag", "relative_intensity": null, "raman_active": true, "kinetic_energy": "F 73%, Sn 27%", "motion": "turns SiF₆ groups"}, {"frequency_cm-1": 241, "symmetry": "Bu (⊥ b)", "relative_intensity": 0, "raman_active": false, "kinetic_energy": "F 100%", "motion": "bends SiF₆ groups"}, {"frequency_cm-1": 243, "symmetry": "Au (∥ b)", "relative_intensity": 0, "raman_active": false, "kinetic_energy": "F 100%", "motion": "bends SiF₆ groups"}, {"frequency_cm-1": 248, "symmetry": "Bu (⊥ b)", "relative_intensity": 2, "raman_active": false, "kinetic_energy": "F 100%", "motion": "bends SiF₆ groups"}, {"frequency_cm-1": 263, "symmetry": "Au (∥ b)", "relative_intensity": 0, "raman_active": false, "kinetic_energy": "F 97%", "motion": "bends SiF₆ groups"}, {"frequency_cm-1": 273, "symmetry": "Bu (⊥ b)", "relative_intensity": 10, "raman_active": false, "kinetic_energy": "F 99%", "motion": "bends SiF₆ groups"}, {"frequency_cm-1": 294, "symmetry": "Au (∥ b)", "relative_intensity": 3, "raman_active": false, "kinetic_energy": "F 99%", "motion": "bends SiF₆ groups"}, {"frequency_cm-1": 362, "symmetry": "Bg", "relative_intensity": null, "raman_active": true, "kinetic_energy": "F 100%", "motion": "bends SiF₆ groups"}, {"frequency_cm-1": 362, "symmetry": "Ag", "relative_intensity": null, "raman_active": true, "kinetic_energy": "F 100%", "motion": "bends SiF₆ groups"}, {"frequency_cm-1": 387, "symmetry": "Bg", "relative_intensity": null, "raman_active": true, "kinetic_energy": "F 100%", "motion": "bends SiF₆ groups"}, {"frequency_cm-1": 395, "symmetry": "Ag", "relative_intensity": null, "raman_active": true, "kinetic_energy": "F 100%", "motion": "bends SiF₆ groups"}, {"frequency_cm-1": 402, "symmetry": "Bg", "relative_intensity": null, "raman_active": true, "kinetic_energy": "F 100%", "motion": "bends SiF₆ groups"}, {"frequency_cm-1": 417, "symmetry": "Ag", "relative_intensity": null, "raman_active": true, "kinetic_energy": "F 100%", "motion": "bends SiF₆ groups"}, {"frequency_cm-1": 439, "symmetry": "Bg", "relative_intensity": null, "raman_active": true, "kinetic_energy": "F 100%", "motion": "stretches Si–F antisymmetrically"}, {"frequency_cm-1": 442, "symmetry": "Ag", "relative_intensity": null, "raman_active": true, "kinetic_energy": "F 100%", "motion": "stretches Si–F antisymmetrically"}, {"frequency_cm-1": 450, "symmetry": "Bu (⊥ b)", "relative_intensity": 11, "raman_active": false, "kinetic_energy": "F 76%, Si 24%", "motion": "bends SiF₆ groups"}, {"frequency_cm-1": 456, "symmetry": "Au (∥ b)", "relative_intensity": 16, "raman_active": false, "kinetic_energy": "F 76%, Si 24%", "motion": "bends SiF₆ groups"}, {"frequency_cm-1": 460, "symmetry": "Bu (⊥ b)", "relative_intensity": 10, "raman_active": false, "kinetic_energy": "F 76%, Si 24%", "motion": "bends SiF₆ groups"}, {"frequency_cm-1": 467, "symmetry": "Au (∥ b)", "relative_intensity": 0, "raman_active": false, "kinetic_energy": "F 83%, Si 17%", "motion": "bends SiF₆ groups"}, {"frequency_cm-1": 485, "symmetry": "Au (∥ b)", "relative_intensity": 6, "raman_active": false, "kinetic_energy": "F 80%, Si 19%", "motion": "bends SiF₆ groups"}, {"frequency_cm-1": 488, "symmetry": "Bu (⊥ b)", "relative_intensity": 11, "raman_active": false, "kinetic_energy": "F 74%, Si 25%", "motion": "bends SiF₆ groups"}, {"frequency_cm-1": 496, "symmetry": "Ag", "relative_intensity": null, "raman_active": true, "kinetic_energy": "F 100%", "motion": "stretches Si–F antisymmetrically"}, {"frequency_cm-1": 503, "symmetry": "Bg", "relative_intensity": null, "raman_active": true, "kinetic_energy": "F 99%", "motion": "stretches Si–F antisymmetrically"}, {"frequency_cm-1": 584, "symmetry": "Bu (⊥ b)", "relative_intensity": 100, "raman_active": false, "kinetic_energy": "Si 59%, F 41%", "motion": "stretches Si–F antisymmetrically"}, {"frequency_cm-1": 625, "symmetry": "Au (∥ b)", "relative_intensity": 49, "raman_active": false, "kinetic_energy": "Si 58%, F 42%", "motion": "stretches Si–F antisymmetrically"}, {"frequency_cm-1": 663, "symmetry": "Bg", "relative_intensity": null, "raman_active": true, "kinetic_energy": "F 100%", "motion": "stretches Si–F symmetrically"}, {"frequency_cm-1": 665, "symmetry": "Ag", "relative_intensity": null, "raman_active": true, "kinetic_energy": "F 100%", "motion": "stretches Si–F symmetrically"}, {"frequency_cm-1": 674, "symmetry": "Bu (⊥ b)", "relative_intensity": 93, "raman_active": false, "kinetic_energy": "Si 60%, F 40%", "motion": "stretches Si–F antisymmetrically"}, {"frequency_cm-1": 772, "symmetry": "Au (∥ b)", "relative_intensity": 0, "raman_active": false, "kinetic_energy": "Si 65%, F 35%", "motion": "stretches Si–F antisymmetrically"}, {"frequency_cm-1": 787, "symmetry": "Bu (⊥ b)", "relative_intensity": 31, "raman_active": false, "kinetic_energy": "Si 59%, F 41%", "motion": "stretches Si–F antisymmetrically"}, {"frequency_cm-1": 792, "symmetry": "Au (∥ b)", "relative_intensity": 43, "raman_active": false, "kinetic_energy": "Si 59%, F 41%", "motion": "stretches Si–F antisymmetrically"}]}, "structure": {"cell": {"a": 9.285, "b": 4.861, "c": 9.304, "beta": 103.39}, "sites": [["Sn", "4e", 0, 0.2367, 0.25], ["Si", "4c", 0.25, 0.25, 0], ["F", "8f", 0.0942, 0.3955, 0.8871], ["F", "8f", 0.1519, 0.0294, 0.5157], ["F", "8f", 0.2027, 0.3888, 0.1506]], "relaxed_in": "r²SCAN", "starting_structure": "a guess, made by putting other elements into another crystal's structure, and relaxing or resizing it with learned potentials"}, "ground_state": {"method": "r²SCAN", "program": "dft", "energy_above_hull_meV_per_atom": 0, "magnetic_order": "none"}, "notes_on_the_results": {"notes": ["The second strongest line, at 674 cm⁻¹, is 93% as strong as the strongest, so a small error could make them change places.", "The Born charges, as means over directions and each element's atoms, are 3.24 for Sn, 3.90 for Si and −1.19 for F. A line's dipole needn't follow from the mean Born charges, since their principal values run from −2.33 to −0.62 for F."]}, "run_times": {"this_property": ["r²SCAN DFPT Γ-point phonons, permittivity and Born charges with their ground state (16 atoms, 50 k-points, further k-points of its own for the field's response): 39 s on 16 vCPUs (Intel Xeon)."]}}